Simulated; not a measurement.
{"reaction": "IrCl(CO)3 + BH3 → IrH(CO)3 + BH2Cl", "what": "Exchange of ligands in the gas: Cl on Ir changes places with H on the B of BH3.", "about": "One reaction of two uncharged molecules in the gas. The first is a precursor for atomic layer or chemical vapour deposition, a fragment of one or the product of its earlier exchanges, and the other a co-reactant, etchant, by-product or radical that it may meet. Such reactions run where doses overlap, and are only analogues of those on a surface. The reaction was listed by rule, so the same pair may react faster in another way, and its molecules may never have been made. Each is taken as a monomer, though some, such as BH3 and many of Al's, dimerise. Formulas show which atoms are joined, and no multiple bonds.", "method": {"program": "PySCF 2.15.1, in Gaussian basis sets with density fitting. Elements beyond Kr have scalar-relativistic core potentials, and lighter ones no relativity.", "search": "The learned potential OrbMol-v2 searched each molecule's shapes, conformers and spins. It sought the path from random guesses with the bonds half made, and by drawing the free molecules together, and followed each saddle down on both sides. Isomers of one complex are taken to interconvert freely.", "structures": "The lowest few forms of each molecule and the lowest path's saddles were relaxed in ωB97X-D3(BJ), in def2-TZVP with def2-SVP on C and H. So were that path's intermediates, and the reactants' complex and the deepest one where the potential binds them by over 34 kJ/mol, in one whole spin. That functional also gave the harmonic vibrations (by finite differences), the dipoles, the Mayer bond orders and the Hirshfeld charges, whose free atoms are spherical, spin-restricted Hartree–Fock ones.", "energies": "Single points on those structures in def2-TZVPD, with no counterpoise correction. ωB97M-V is the main method, and each molecule has the spin that is lowest in it. Open shells are unrestricted, and so is a singlet saddle, pair's complex or molecule with a partly filled d shell, where ωB97X-D3(BJ) finds that lower. Those states were tested for stability only in that functional, from which the others start. The d⁰ molecules of Cr, Ru and Os were tested too, unless a doubt says otherwise, but are taken as open shells only where all four functionals prefer that by 8 kJ/mol or more, since exact exchange favours it. Other singlet molecules are restricted and untested. r²SCAN has no exact exchange, and usually puts barriers too low. Spin–orbit coupling is left out, but for the levels of free O, OH and halogen atoms, which are from separate first-order PBE0 runs in our DFT code.", "CCSD(T)": "On restricted Hartree–Fock orbitals with a frozen core, in def2-TZVPP, plus MP2's change on going to def2-QZVPP. It isn't extrapolated to a complete basis. Transition metals' outer s and p shells, and the d shells of Ga to Br and In to I, are correlated in these valence bases with no counterpoise correction, which overbinds their saddles and complexes (by up to 26 kJ/mol, or 39%, in a few tests in MP2).", "thermal_terms": "Ideal gases at 1 bar, of rigid rotors with unscaled harmonic vibrations, each in one conformer. The entropy of modes under about 100 cm⁻¹ is damped by Grimme's formula. All the methods share these terms.", "rates": "Transition-state theory from the free reactants over each saddle, with Eckart's tunnelling. That is in series with their meeting, as hard spheres 5 Å across, and with the products' parting, by detailed balance with such a meeting (or for a single product, with its falling apart at kT/h). They're forward rates, in the limit of high pressure, with any complex in a steady state. An error of 10 kJ/mol changes one eightfold at 300 °C. The shared entropies' error can be tenfold too, and isn't in the spread."}, "known_errors": ["Against measurements on small molecules, ωB97M-V missed three of our five marks. Its reaction enthalpies are off by 7 kJ/mol on average (8%) in 27 cases with no transition metal, which passed, and by 20 (24%) in 14 with one, which missed. Its 16 rates of abstraction are off threefold on average, which passed. Its 12 other rates are off twentyfold, and their changes between like cases by 106%, which missed. The worst are its only two of transition metals: Ti(NMe2)4 with NH3 is ten million times too slow, for no known reason, and Fe(CO)4 with H2, which changes spin, 20,000 times too fast. Its 20 activation energies are off by 7 kJ/mol (42%), which missed. In that order CCSD(T), which lacks that Ti case, is off by 6%, 16%, elevenfold, eightfold and 21%. Four more cases have no calculated rate. Nearly all the rates are of silanes and germanes, and none is of Mo, W, Ru, Rh or Ir, nor of an exchange between centres, a silylation, an addition to an oxo or a transfer of O.", "In 47 random cases with a rate, most of them small, a separate search from other random starts gave one over ten times higher in 1 (2%), by 300,000 times, and over ten times lower in 2.", "DFT refines only the potential's lowest saddle for a stage, unless that fails. "], "molecules": {"IrCl(CO)3": {"spin": "singlet", "reacting_bonds": ["Ir–Cl 2.33 Å, order 0.75"], "charges_e": ["Ir -0.00"], "dipole_D": 2.78, "symmetry_number": 2}, "BH3": {"spin": "singlet", "reacting_bonds": ["B–H 1.20 Å, order 0.98"], "charges_e": ["B +0.18"], "dipole_D": 0.0, "symmetry_number": 6}, "IrH(CO)3": {"spin": "singlet", "reacting_bonds": ["Ir–H 1.65 Å, order 0.78"], "charges_e": ["Ir -0.10"], "dipole_D": 0.53, "symmetry_number": 2}, "BH2Cl": {"spin": "singlet", "reacting_bonds": ["B–Cl 1.74 Å, order 1.32"], "charges_e": ["B +0.17"], "dipole_D": 0.64, "symmetry_number": 2}}, "reaction_enthalpy_at_298_K_kJ_mol": {"ωB97M-V": -30.3, "PW6B95-D3(BJ)": -31.8, "PBE0-D3(BJ)": -35.3, "r²SCAN-D4": -34.3, "CCSD(T)": -25.9, "range": "9.4 kJ/mol, 30% of their mean size", "signs": "agree"}, "of_which_zero_point_kJ_mol": 1.4, "reaction_entropy_at_298_K_J_mol_K": 21.0, "ωB97M-V_reaction_free_energy_at_1_bar_kJ_mol": {"100 °C": -38.3, "200 °C": -40.7, "300 °C": -43.0, "400 °C": -45.4}, "paths": [{"whole_spin": "singlet", "tries": 64, "path": "The lowest found. A lower one may exist.", "stages": [{"no_barrier": "On the potential the free reactants can fall together into an intermediate with both the old and the new bonds with no barrier. ωB97X-D3(BJ) single points at 24 places on that approach, from +1 to -92 kJ/mol over those molecules in their lowest spins, show none over 4 kJ/mol, though one between two of them wouldn't show, and that functional and basis tend to bind more than ωB97M-V does."}, {"no_barrier": "On the potential the free products can fall together into an intermediate with both the old and the new bonds with no barrier. ωB97X-D3(BJ) single points at 23 places on that approach, from +2 to -75 kJ/mol over those molecules in their lowest spins, show none over 4 kJ/mol, though one between two of them wouldn't show, and that functional and basis tend to bind more than ωB97M-V does."}], "lowest_complexes_found": [{"what": "the products' complex", "enthalpy_over_the_free_reactants_at_298_K_kJ_mol": {"ωB97M-V": -95.3, "PW6B95-D3(BJ)": -97.7, "PBE0-D3(BJ)": -113.8, "r²SCAN-D4": -107.8, "range": "18.5 kJ/mol, 18% of their mean size", "signs": "agree"}, "entropy_at_298_K_J_mol_K": -146.8, "parting": ["Ir–Cl 3.56 Å, order 0.00", "B–H 1.34 Å, order 0.55"], "forming": ["Ir–H 1.82 Å, order 0.38", "B–Cl 1.82 Å, order 1.12"], "other_bonds_between_the_two": ["Ir–B 2.27 Å, order 0.23", "Ir–H 1.84 Å, order 0.30"], "charge_on_the_first_reactants_atoms_e": 0.16}, {"what": "an intermediate with both the old and the new bonds", "enthalpy_over_the_free_reactants_at_298_K_kJ_mol": {"ωB97M-V": -80.9, "PW6B95-D3(BJ)": -83.9, "PBE0-D3(BJ)": -98.1, "r²SCAN-D4": -95.5, "range": "17.2 kJ/mol, 19% of their mean size", "signs": "agree"}, "entropy_at_298_K_J_mol_K": -148.7, "parting": ["Ir–Cl 2.55 Å, order 0.25", "B–H 1.43 Å, order 0.38"], "forming": ["Ir–H 1.71 Å, order 0.47", "B–Cl 1.87 Å, order 0.96"], "other_bonds_between_the_two": ["Ir–B 2.46 Å, order 0.22"], "charge_on_the_first_reactants_atoms_e": 0.17}, {"what": "the reactants' complex", "enthalpy_over_the_free_reactants_at_298_K_kJ_mol": {"ωB97M-V": -35.8, "PW6B95-D3(BJ)": -37.7, "PBE0-D3(BJ)": -43.5, "r²SCAN-D4": -45.4, "range": "9.6 kJ/mol, 24% of their mean size", "signs": "agree"}, "entropy_at_298_K_J_mol_K": -131.8, "parting": ["Ir–Cl 2.32 Å, order 0.79", "B–H 1.20 Å, order 0.99"], "forming": ["Ir–H 2.75 Å, order 0.00", "B–Cl 3.81 Å, order 0.00"], "other_bonds_between_the_two": ["Ir–B 2.44 Å, order 0.40"], "charge_on_the_first_reactants_atoms_e": 0.3}]}], "rates": {"no_saddle": "The methods enter only by the reaction's free energy, so their agreement says nothing of the rate's error.", "°C": [100, 200, 300, 400], "log10_rate_constant_cm3_per_molecule_and_s": {"hard spheres": [-9.2, -9.2, -9.1, -9.1]}, "ωB97M-V_log10_chance_per_collision": [0.0, 0.0, 0.0, 0.0], "ωB97M-V_limited_at_300_°C_by": "the reactants' meeting, so this is only a ceiling, and the need to line up can make the real rate far lower"}, "run_times": ["search over shapes, conformers and spins, with the learned potential OrbMol-v2, 4 runs (4 to 8 atoms): 12 to 33 s each on 4 vCPUs (AMD EPYC).", "ωB97X-D3(BJ) relaxations and vibrations, and single points in four functionals, in PySCF, 2 runs (8 atoms): 1,010 to 3,676 s each on 16 vCPUs (AMD EPYC, Intel Xeon).", "ωB97X-D3(BJ) relaxations and vibrations, and single points in four functionals, in PySCF, 2 runs (4 atoms): 14 to 18 s each on 4 vCPUs (AMD EPYC).", "search for a reaction's path, with the learned potential OrbMol-v2 (12 atoms): 352 s on 16 vCPUs (AMD EPYC).", "ωB97X-D3(BJ) single points along a path, in PySCF, 2 runs (12 atoms): 693 to 748 s each on 8 vCPUs (AMD EPYC).", "ωB97X-D3(BJ) relaxation of a complex, its vibrations, and single points in four functionals, in PySCF, 3 runs (12 atoms): 997 to 1,105 s each on 8 vCPUs (AMD EPYC, Intel Xeon).", "CCSD(T) in a triple-zeta basis, and MP2 in that and a quadruple-zeta one, in PySCF, 2 runs (8 atoms): 777 to 1,254 s each on 16 vCPUs (AMD EPYC, Intel Xeon).", "CCSD(T) in a triple-zeta basis, and MP2 in that and a quadruple-zeta one, in PySCF, 2 runs (4 atoms): 5 to 42 s each on 4 vCPUs (AMD EPYC)."]}